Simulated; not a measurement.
{"property": "how strain changes a point defect's energies", "host": "θ-Al2O3", "formula": "Al2O3", "defect": "Si on a site of Al paired with an interstitial H", "symbol": "Si_Al–H_i", "method": "Plane-wave PAW DFT, in a supercell of 190 sites with one k-point away from Γ, Gaussian smearing of 0.01 eV and no symmetry, at 0 K and without vibrations, dispersion or spin–orbit coupling. Each charge starts from its own lowest site, structure and spin, which a search of many sites, rebonded shapes and random moves had found in r²SCAN and HSE06, without strain and with an older build. HSE06 relaxed the atoms to 0.005 eV/Å without strain, and to 0.01 at each strain of the series. DD-r²SCAN and r²SCAN each moved the atoms again, without strain. Each method has its own lattice and elastic constants, and its cutoff's middle is 510 eV in HSE06, 570 eV in DD-r²SCAN and 570 eV in r²SCAN. DD-r²SCAN is a dielectric-dependent global hybrid on r²SCAN, whose 33.2% of exact exchange is the inverse of r²SCAN's optical permittivity. Each relaxed cell was searched for lower electronic states. A strained one starts from the unstrained structure and magnetic order, so another form may come lower under strain. Dipoles come from the stress less the perfect supercell's, averaged over the defect's own symmetry. Charged formation energies have Kumagai and Oba's correction, with r²SCAN's static permittivity and its slope in the strain. Their dipoles take the band edge's own slope, in place of the program's estimated offset.", "known_error": "Against measurements, and as a share of their mean size, HSE06 missed the volumes of 12 dopants in Si, Ge, GaAs and diamond by 20% on average, the pressure shifts of 16 levels in Si, Ge, GaAs and InP by 19%, and the traceless dipoles of 6 defects in Si and diamond by 26%, with every clear sign right. Most of those levels' shifts are largely the band's own. No other host was checked, and so no oxide or nitride.", "definitions": "Strain and stress are positive in tension. The conventional cell's a lies along x and its b in the plane of x and y, and tensors are listed as xx, yy, zz, yz, xz and xy. The elastic dipole is minus the formation energy's slope in the strain, with the atoms' chemical potentials fixed. The relaxation volume is that energy's slope in the pressure, where 1 Å³ is 6.24 meV/GPa. It's the crystal's change of volume at a fixed number of sites. An atom's listed neighbours are only its nearest, and may leave out bonds that are over about a tenth longer. A charged defect's values depend on where its electrons go, and have the Fermi level tied to the valence band's top unless they name the conduction band. Where a strain splits either edge, dipoles and slopes take its mean, while the series takes the highest valence state and the lowest conduction one. Under biaxial strain the crystal is a film on the named plane with a free face, and under uniaxial stress a bar along the named direction with free sides, both by linear elasticity. The values hold only for the printed form and its copies under the host's symmetry. Any form on an unlike site or along an unlike bond wasn't strained, though it can lie close in energy and have slopes of the other sign.", "notes": ["At the charge +2: In the search this pair lay above its separated parts at every Fermi level, so it isn't bound, and would last only while they can't move."], "host_crystal": {"space_group": "C2/m", "a_b_c_Å": {"HSE06": [11.802, 2.908, 5.615], "DD-r²SCAN": [11.706, 2.886, 5.578], "r²SCAN": [11.809, 2.91, 5.621]}, "β_in_HSE06_degrees": 104.1, "volume_per_atom_Å3": {"HSE06": 9.35, "DD-r²SCAN": 9.14, "r²SCAN": 9.37}, "bulk_modulus_GPa": {"HSE06": 203, "DD-r²SCAN": 219, "r²SCAN": 203}, "elastic_constants_in_HSE06_GPa": {"C11": 295, "C12": 123, "C13": 148, "C15": -30, "C22": 427, "C23": 72, "C25": 16, "C33": 443, "C35": 16, "C44": 81, "C46": 23, "C55": 112, "C66": 132}, "band_gap_eV": {"HSE06": 6.6, "DD-r²SCAN": 8.9, "r²SCAN": 5.57}, "gap_under_pressure_meV_per_GPa": {"HSE06": 45.4, "DD-r²SCAN": 45.2, "r²SCAN": 44.9}, "dipole_to_add_per_unit_charge_for_the_conduction_band_in_HSE06_eV": [8.7, 9.1, 10.5, 0.0, -1.7, 0.0]}, "states": [{"charge": 2, "net_spin_μB": 0, "structure_in_HSE06": {"point_group_within_0.1_Å": "1", "in_words": "One Si has 4 O at 1.63 to 1.67 Å, and lies on a site of Al, which in the perfect crystal has 4 neighbours at a mean 1.76 Å. One H lies between the sites, with 1 O at 0.97 Å.", "nearest_atoms_Å": ["Si 0.93 -0.79 0.40", "H -0.93 0.79 -0.40", "O -1.88 0.68 -0.24", "O 1.77 -2.16 0.67", "O 0.49 -0.77 -1.18", "O 1.79 0.57 0.68", "O -0.34 -0.75 1.48"]}, "Bader_charges_and_volumes_in_HSE06": "Si +3.30 e and 2.8 Å³; H +0.60 e and 1.5 Å³; the perfect host's Al +2.58 e and 3.3 Å³; the perfect host's O -1.72 e and 13.4 Å³", "elastic_dipole_eV": {"HSE06": [2.3, 2.3, -0.2, 0.3, 5.1, -0.3], "DD-r²SCAN": [2.5, 2.5, -0.8, 0.3, 5.4, -0.4], "r²SCAN": [2.0, 2.2, -0.2, 0.3, 4.8, -0.4]}, "relaxation_volume_Å3": {"HSE06": 1.4, "DD-r²SCAN": 1.3, "r²SCAN": 1.3}, "relaxation_volume_with_the_Fermi_level_at_the_conduction_band_Å3": {"HSE06": 16.0, "DD-r²SCAN": 15.8, "r²SCAN": 15.7}, "slopes_of_the_formation_energy": {"meV_per_%_of_biaxial_strain": {"(0 0 1)": {"HSE06": -57, "DD-r²SCAN": -64, "r²SCAN": -53}}, "meV_per_%_of_strain_under_uniaxial_stress": {"[1 0 0]": {"HSE06": -35, "DD-r²SCAN": -40, "r²SCAN": -32}}}}, {"charge": 0, "net_spin_μB": 0, "structure_in_HSE06": {"point_group_within_0.1_Å": "1", "in_words": "One Si has 1 H at 1.50 Å and 4 O at 1.68 to 1.74 Å, and lies 0.22 Å from a site of Al, which in the perfect crystal has 4 neighbours at a mean 1.76 Å. One H lies between the sites, with 1 Si at 1.50 Å and 1 Al at 1.70 Å.", "nearest_atoms_Å": ["Si 0.45 -0.59 0.13", "H -0.45 0.59 -0.13", "O 0.23 -0.85 -1.53", "O 1.60 0.58 0.49", "Al 0.48 1.98 0.15", "O -0.72 -0.86 1.40", "O 1.36 -2.04 0.42"]}, "Bader_charges_and_volumes_in_HSE06": "Si +3.26 e and 2.9 Å³; H -0.77 e and 5.2 Å³", "elastic_dipole_eV": {"HSE06": [4.9, -4.4, 3.3, 0.1, -1.1, 0.4], "DD-r²SCAN": [5.2, -4.6, 3.4, 0.1, -1.1, 0.4], "r²SCAN": [5.0, -4.3, 3.4, 0.1, -1.1, 0.4]}, "relaxation_volume_Å3": {"HSE06": 1.3, "DD-r²SCAN": 1.2, "r²SCAN": 1.3}, "slopes_of_the_formation_energy": {"meV_per_%_of_biaxial_strain": {"(0 0 1)": {"HSE06": 14, "DD-r²SCAN": 13, "r²SCAN": 13}}, "meV_per_%_of_strain_under_uniaxial_stress": {"[1 0 0]": {"HSE06": -46, "DD-r²SCAN": -49, "r²SCAN": -47}}}}], "levels": [{"transition": "(+2/0)", "above_the_valence_band_eV": {"HSE06": 3.62, "DD-r²SCAN": 4.79, "r²SCAN": 2.72}, "growth_of_its_distance_from_the_valence_band_meV_per_GPa": {"HSE06": -1, "DD-r²SCAN": 0, "r²SCAN": 0}, "growth_of_its_distance_from_the_conduction_band_meV_per_GPa": {"HSE06": 46, "DD-r²SCAN": 46, "r²SCAN": 45}}], "agreement_of_the_methods": "Each of the defect's volumes and slopes has 3 methods. Of the 8 that aren't close to zero, they agree on every sign, and their range is a median 9% of the largest size.", "series_in_HSE06": {"hydrostatic_pressure": {"volume_change_%": [-1.5, 0.0, 1.5], "pressure_GPa": [3.14, 0.0, -2.96], "band_gap_eV": [6.74, 6.601, 6.464], "charge_+2": {"change_in_formation_energy_meV": [27, 0, -31], "the_same_at_the_conduction_band_meV": [306, 0, -304], "mean_distance_from_Si_to_its_4_nearest_O_Å": [1.637, 1.641, 1.645], "mean_distance_from_H_to_its_1_nearest_O_Å": [0.97, 0.968, 0.967]}, "charge_0": {"change_in_formation_energy_meV": [25, 0, -22], "mean_distance_from_Si_to_its_1_nearest_H_Å": [1.499, 1.504, 1.509], "mean_distance_from_H_to_its_1_nearest_Si_Å": [1.499, 1.504, 1.509]}, "(+2/0)_above_the_valence_band_eV": [3.62, 3.621, 3.625]}, "biaxial_strain_on_(0 0 1)": {"strain_%": [-2.0, -1.0, 0.0, 1.0, 2.0], "stress_GPa": [-8.42, -4.26, 0.0, 4.25, 8.42], "volume_change_per_unit_strain": 1.5, "band_gap_eV": [6.832, 6.719, 6.601, 6.475, 6.341], "rise_of_the_valence_top_beyond_its_mean_slope_meV": [-4, 0, 0, 0, -1], "charge_+2": {"change_in_formation_energy_meV": [124, 61, 0, -57, -112], "the_same_at_the_conduction_band_meV": [587, 298, 0, -308, -631], "mean_distance_from_Si_to_its_4_nearest_O_Å": [1.634, 1.638, 1.641, 1.645, 1.648], "mean_distance_from_H_to_its_1_nearest_O_Å": [0.972, 0.97, 0.968, 0.967, 0.966]}, "charge_0": {"change_in_formation_energy_meV": [-9, -10, 0, 17, 37], "mean_distance_from_Si_to_its_1_nearest_H_Å": [1.489, 1.496, 1.504, 1.512, 1.52], "mean_distance_from_H_to_its_1_nearest_Si_Å": [1.489, 1.496, 1.504, 1.512, 1.52]}, "(+2/0)_above_the_valence_band_eV": [3.555, 3.585, 3.621, 3.658, 3.695]}, "uniaxial_stress_along_[1 0 0]": {"strain_%": [-1.0, 0.0, 1.0], "stress_GPa": [-2.06, 0.0, 2.1], "volume_change_per_unit_strain": 0.44, "band_gap_eV": [6.627, 6.601, 6.574], "charge_+2": {"change_in_formation_energy_meV": [35, 0, -37], "the_same_at_the_conduction_band_meV": [88, 0, -90], "mean_distance_from_Si_to_its_4_nearest_O_Å": [1.64, 1.641, 1.642], "mean_distance_from_H_to_its_1_nearest_O_Å": [0.968, 0.968, 0.968]}, "charge_0": {"change_in_formation_energy_meV": [49, 0, -43], "mean_distance_from_Si_to_its_1_nearest_H_Å": [1.503, 1.504, 1.505], "mean_distance_from_H_to_its_1_nearest_Si_Å": [1.503, 1.504, 1.505]}, "(+2/0)_above_the_valence_band_eV": [3.628, 3.621, 3.617]}}, "run_times": ["HSE06 relaxation and search for lower states of the perfect supercell, in the DFT code (190 atoms): 25 s on one H200.", "HSE06 relaxation and search for lower states, in the DFT code, 2 runs (191 atoms): 27 to 28 s each on one H100.", "HSE06 relaxations and searches for lower states under strain of the perfect supercell, in the DFT code, 3 runs (190 atoms): 43 to 73 s each on one H200.", "HSE06 relaxations and searches for lower states under strain, in the DFT code, 2 runs (191 atoms): 157 to 183 s each on one H100.", "DD-r²SCAN relaxation and search for lower states of the perfect supercell, in the DFT code (190 atoms): 34 s on one H200.", "DD-r²SCAN relaxation and search for lower states, in the DFT code, 2 runs (191 atoms): 37 to 45 s each on one H100.", "r²SCAN relaxation and search for lower states of the perfect supercell, in the DFT code (190 atoms): 121 s on 8 vCPUs (AMD EPYC).", "r²SCAN relaxation and search for lower states, in the DFT code, 2 runs (191 atoms): 144 to 231 s each on 8 vCPUs (AMD EPYC, Intel Xeon)."]}